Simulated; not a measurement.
{"series": "Adsorption of SiCl4 on monoclinic HfO₂(001), beyond DFT", "what_changes": "how the surface is ended", "about": "These values are gathered from the members' own records, and the series may have further members that aren't given here. A pair of members is compared in the methods that have both. The methods disagree on it if two put it in opposite orders, each by more than any stated margin, and it's otherwise too close to tell if one is within that margin. Signs are counted likewise. A percentage is null where the mean size is within the margin. Agreement between methods doesn't show that they're right.", "quantities": [{"quantity": "adsorption energy, in eV", "methods_and_checks": ["Plane-wave PAW DFT, with one adsorbate in a periodic slab's cell. A learned potential proposed the poses, r²SCAN+rVV10 relaxed the best, and the other functionals took its lowest structure, which they relaxed again on metals and left as it was elsewhere, so another form may be lower in them. Each value is for the lowest structure found in which the adsorbate stays whole, counted from the clean slab and the free adsorbate, and is negative for binding. A member that reacted in every start, or in effect in its lowest structure, is missing. Reactions weren't searched for and no barrier was calculated, so a member with no remark on a lower product may be only metastable too. Members can also differ in their cell, as each one's coverage shows, and unlike surfaces in their slab's thickness and in how fully they're ended. The methods beyond DFT are single points on r²SCAN+rVV10's structures. The RPA takes the whole slab and PBEsol's orbitals, and rSE adds renormalised single excitations. A CCSD(T)-corrected value is RPA+rSE's on the slab, or failing that r²SCAN+rVV10's, plus CCSD(T)'s difference from it on a capped cluster."], "members": [{"member": "bare monoclinic HfO₂(001)", "note": "0.9 per nm²; Cl bonded to the surface's Hf at 2.54 Å; counted from a metastable form of the clean slab; in r²SCAN+rVV10 its class is unchecked against measurements; its own record has a doubt; in RPA+rSE its class is unchecked against measurements. ", "RPA+rSE": -1.92, "RPA": -1.63, "r²SCAN+rVV10": -1.94, "rev-vdW-DF2": -1.48, "RPBE-D3": -0.99, "HSE06-D3": -2.21, "ωB97M-V": -2.09}, {"member": "fluorinated monoclinic HfO₂(001), with 7.6 bridging F per nm²", "note": "0.9 per nm²; Cl bonded to the surface's Hf at 3.00 Å; counted from a metastable form of the clean slab; the search also met a lower product of a reaction, at -1.68 eV in r²SCAN+rVV10; in r²SCAN+rVV10 its class is unchecked against measurements; in RPA+rSE its class is unchecked against measurements", "RPA+rSE": -0.55, "RPA": -0.41, "r²SCAN+rVV10": -0.57, "rev-vdW-DF2": -0.43, "RPBE-D3": -0.4, "HSE06-D3": -0.69, "ωB97M-V": -0.61}, {"member": "aminated monoclinic HfO₂(001), with 3.8 bridging NH₂ and 3.8 bridging OH per nm²", "note": "0.9 per nm²; Si bonded to the surface's O at 1.66 Å, hydrogen-bonded; counted from a metastable form of the clean slab; in r²SCAN+rVV10 its class is unchecked against measurements; in RPA+rSE its class is unchecked against measurements", "RPA+rSE": -1.35, "RPA": -1.05, "r²SCAN+rVV10": -1.37, "rev-vdW-DF2": -1.05, "RPBE-D3": -0.86, "HSE06-D3": -1.6, "ωB97M-V": -1.5}, {"member": "hydroxylated monoclinic HfO₂(001), with 7.6 bridging OH per nm²", "note": "0.9 per nm²; Si bonded to the surface's O at 1.64 Å, hydrogen-bonded; in r²SCAN+rVV10 its class is unchecked against measurements; in RPA+rSE its class is unchecked against measurements", "RPA+rSE": -1.68, "RPA": -1.38, "r²SCAN+rVV10": -1.7, "rev-vdW-DF2": -1.37, "RPBE-D3": -1.08, "HSE06-D3": -1.89, "ωB97M-V": -1.84}], "agreement": {"margin": 0.05, "all methods": {"on_each_member's_sign": {"agree": 4, "disagree": 0}, "on_each_pair's_order": {"agree": 5, "disagree": 1}}, "RPA against RPA+rSE": {"on_each_member's_sign": {"agree": 4, "disagree": 0}, "on_each_pair's_order": {"agree": 6, "disagree": 0}, "mean_difference": 0.258, "mean_absolute_difference_as_percent_of_the_mean_size": 18.7, "mean_absolute_difference_in_changes_between_members_as_percent_of_their_mean_size": 11.0}, "r²SCAN+rVV10 against RPA+rSE": {"on_each_member's_sign": {"agree": 4, "disagree": 0}, "on_each_pair's_order": {"agree": 6, "disagree": 0}, "mean_difference": -0.02, "mean_absolute_difference_as_percent_of_the_mean_size": 1.5, "mean_absolute_difference_in_changes_between_members_as_percent_of_their_mean_size": 0.0}, "rev-vdW-DF2 against RPA+rSE": {"on_each_member's_sign": {"agree": 4, "disagree": 0}, "on_each_pair's_order": {"agree": 6, "disagree": 0}, "mean_difference": 0.292, "mean_absolute_difference_as_percent_of_the_mean_size": 21.3, "mean_absolute_difference_in_changes_between_members_as_percent_of_their_mean_size": 21.8}, "RPBE-D3 against RPA+rSE": {"on_each_member's_sign": {"agree": 4, "disagree": 0}, "on_each_pair's_order": {"agree": 5, "disagree": 1}, "mean_difference": 0.542, "mean_absolute_difference_as_percent_of_the_mean_size": 39.5, "mean_absolute_difference_in_changes_between_members_as_percent_of_their_mean_size": 55.2}, "HSE06-D3 against RPA+rSE": {"on_each_member's_sign": {"agree": 4, "disagree": 0}, "on_each_pair's_order": {"agree": 6, "disagree": 0}, "mean_difference": -0.222, "mean_absolute_difference_as_percent_of_the_mean_size": 16.2, "mean_absolute_difference_in_changes_between_members_as_percent_of_their_mean_size": 11.0}, "ωB97M-V against RPA+rSE": {"on_each_member's_sign": {"agree": 4, "disagree": 0}, "on_each_pair's_order": {"agree": 6, "disagree": 0}, "mean_difference": -0.135, "mean_absolute_difference_as_percent_of_the_mean_size": 9.8, "mean_absolute_difference_in_changes_between_members_as_percent_of_their_mean_size": 7.7}}}]}